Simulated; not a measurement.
{"title": "Diffusion of Nb through ZrC, as an interstitial", "series": ["Guests in ZrC, between the sites", "Nb in conducting carbides, between the sites"], "method": "Plane-wave PAW DFT in our DFT code, in a neutral periodic cell of the ideal crystal, of fixed size, at 0 K, with no zero-point energy or spin–orbit coupling. The learned potential PET-OMat-S 1.0 proposed starting structures, and gives none of the values. r²SCAN relaxed them with quicker settings: a 2×2×2 k-mesh, a smearing of 0.2 eV, coarser grids, larger cores for a host's late metals, and plane waves that fade out around 390 eV. r²SCAN's energies are single points at those structures, on a 5×5×5 mesh (interpolated from a coarser one) with that cutoff at 390 eV and a search for lower electronic and magnetic states, and are extrapolated from a smearing of 0.1 eV to none. PBEsol, RPBE and optB86b-vdW gave single points on the coarse mesh, with spin only where r²SCAN has moments and with those structures stretched to each one's own lattice, and take r²SCAN's correction for the mesh.", "search": "The potential found 8 forms and tried 60 paths between them. r²SCAN then made 13 relaxations, screened the saddles that could matter by single points, and made 6 climbing-image elastic bands, from bent starts. No saddle's vibrations were calculated. The search lets the guest push out a host atom that stays near, but adds no other defect to the ideal crystal. This is diffusion through the perfect lattice, while in a real film grain boundaries are often much faster.", "definitions": "The migration barrier is the highest saddle of the lowest path found on which the guest can travel without end, over the defect's lowest form. The highest saddle over the guest's own element is the solution energy plus the barrier. The guest comes from body-centred cubic Nb. The host's formation energy takes its carbon from diamond. A relaxation volume is by how much the defect would swell a free crystal, and directions are on the conventional cell's three axes.", "known_errors": "Interstitials' barriers in compounds haven't been checked against measurements. In tests, a final mesh 1.6 times as dense moved 9 barriers by 0.01 eV on average (0.4% of their size, and 0.03 eV at most), and 21 vacancies' formation energies by 0.03 eV on average (1.4% of their size, and 0.13 eV at most). Cells of twice the size moved 14 barriers by 0.09 eV on average (3.0% of their size, and 0.39 eV at most), and 12 vacancies' formation energies by 0.07 eV on average (2.3% of their size, and 0.29 eV at most). VASP in our DFT code's place moved 7 barriers by 0.01 eV on average (0.3% of their size, and 0.02 eV at most), and 4 vacancies' formation energies by 0.01 eV on average (0.3% of their size, and 0.02 eV at most). The search can miss a lower path or form. Of 53 routes that a test searched again, twice as hard and with other potentials, 4 ended with a saddle or a resting form over 0.1 eV lower, and 2 with one that much higher, by up to 23% of the barrier. ", "host": {"name": "ZrC", "structure": "rock salt", "space_group": "Fm-3m (225)", "r²SCAN lattice constants, Å": [4.712, 4.712, 4.712], "r²SCAN bulk modulus, GPa": 230, "supercell": "128 sites, at least 13.33 Å from their images", "formation energy, eV per atom": {"r²SCAN": -1.06, "PBEsol": -0.93, "RPBE": -0.92, "optB86b-vdW": -0.99}, "r²SCAN mean Bader charges, e": {"Zr": 2.0, "C": -2.0}, "r²SCAN chemical potentials, in eV from the pure elements'": {"Zr-rich (where C vacancies cost nothing)": {"Zr": -0.98, "C": -1.14}, "C-rich": {"Zr": -2.13, "C": 0.0}}}, "values": {"migration barrier, eV": {"r²SCAN": 1.64, "PBEsol": 1.29, "RPBE": 1.35, "optB86b-vdW": 1.33}, "solution energy, eV": {"r²SCAN": 8.17, "PBEsol": 8.62, "RPBE": 8.2, "optB86b-vdW": 8.52}, "highest saddle over the guest's own element, eV": {"r²SCAN": 9.81, "PBEsol": 9.91, "RPBE": 9.56, "optB86b-vdW": 9.85}, "directions": "That barrier is for travel in all three dimensions.", "agreement": "r²SCAN, PBEsol, RPBE and optB86b-vdW put the migration barrier from 1.29 to 1.64 eV, a spread of 21% of r²SCAN's value."}, "rates": {"about": "Each is log₁₀ of a rate in s⁻¹, as ν exp(−E/kT) with that functional's energy. ν is 4.5 THz, the frequency in a sine-shaped well of the limiting hop's r²SCAN height, length and mass. That leaves out the entropy and the number of equivalent hops, which can add two or more decades, and an error of 0.1 eV is 0.75 decades at 400 °C.", "one interstitial's passages over the highest saddle": {"100 °C": {"r²SCAN": -9.5, "PBEsol": -4.8, "RPBE": -5.6, "optB86b-vdW": -5.3}, "400 °C": {"r²SCAN": 0.4, "PBEsol": 3.0, "RPBE": 2.5, "optB86b-vdW": 2.7}, "800 °C": {"r²SCAN": 4.9, "PBEsol": 6.6, "RPBE": 6.3, "optB86b-vdW": 6.4}}}, "the lowest form, in r²SCAN": {"form": "The guest lies off the sites, 2.03 Å from the nearest.", "guest's nearest atoms' distances, Å": {"C": [2.03, 2.03, 2.04, 2.04], "Zr": [2.49, 2.49, 2.49, 2.5]}, "guest's Bader charge, e": 1.22, "guest's Bader volume, Å³": 10.7, "guest's moment, μB": 0.0, "relaxation volume, Å³": 27.4, "atoms around the guest (x y z from it, Å)": "C 1.17 -1.18 1.17; C -1.18 1.17 1.17; C 1.17 1.17 -1.18; C -1.18 -1.18 -1.18; Zr -1.44 1.43 -1.45; Zr 1.43 -1.45 -1.45; Zr -1.45 -1.45 1.43; Zr 1.44 1.44 1.44"}, "the highest saddle, in r²SCAN": {"on a hop in which": "an atom of Zr moves 1.48 Å and the guest moves 1.46 Å", "guest's nearest atoms' distances, Å": {"C": [2.0, 2.0, 2.24], "Zr": [2.26, 2.46]}, "guest's Bader charge, e": 1.17, "guest's Bader volume, Å³": 11.8, "guest's moment, μB": 0.0, "relaxation volume, Å³": 28.0, "atoms around the guest (x y z from it, Å)": "C 0.22 -1.72 0.99; C 0.22 0.99 -1.72; C -1.89 0.86 0.86; Zr 0.26 1.59 1.59; Zr 0.21 -1.73 -1.73; C 2.32 0.88 0.88; Zr -2.24 -1.56 0.94; Zr -2.24 0.94 -1.56; C -2.12 -1.46 -1.46; Zr 2.53 -1.50 0.92; Zr 2.54 0.92 -1.50; C 2.52 -1.48 -1.48"}, "path": {"about": "Energies here are r²SCAN's with the quicker settings, over form A, which is the lowest with the final ones. These hops can be repeated without end, and each round advances the guest by 2.36 Å along [0 0 1] on average.", "forms": {"A": {"energy, eV": 0.0, "form": "The guest lies off the sites, 2.03 Å from the nearest."}, "B": {"energy, eV": 0.55, "form": "The guest is on a site of Zr, 0.57 Å from its centre. An atom of Zr (2.5 Å from the guest) lies off the sites, 2.09 Å from an atom of C."}}, "hops": [{"from": "A", "to": "B", "in which": "an atom of Zr moves 1.48 Å and the guest moves 1.46 Å", "top, eV": 1.67}, {"from": "B", "to": "B", "in which": "an atom of Zr moves 2.24 Å", "top, eV": 1.53}, {"from": "B", "to": "A", "in which": "an atom of Zr moves 1.48 Å and the guest moves 1.46 Å", "top, eV": 1.67}]}, "run_times": ["r²SCAN relaxation of the perfect supercell, in our DFT code (128 atoms): 56 s on 16 vCPUs (AMD EPYC).", "r²SCAN single points at the full cutoff, on the fine mesh with a search for lower electronic states, and on the coarse mesh, in our DFT code (128 atoms): 667 s on 16 vCPUs (AMD EPYC).", "single points in PBEsol, RPBE, optB86b-vdW, in our DFT code (128 atoms): 83 s on 8 vCPUs (AMD EPYC).", "relaxations of a reference crystal or molecule in each functional, in our DFT code, 8 runs (1 to 8 atoms): 4 to 13 s each on 8 vCPUs (AMD EPYC).", "a search for forms and paths with the learned potential PET-OMat-S 1.0, which only proposes structures (129 atoms): 964 s on 8 vCPUs (AMD EPYC).", "a stretch of the search for the lowest path, which is many r²SCAN relaxations and elastic bands, in our DFT code (129 atoms): 161 s on one H100.", "r²SCAN single points at the full cutoff, on the fine mesh with a search for lower electronic states, and on the coarse mesh, in our DFT code, 4 runs (129 atoms): 32 to 42 s each on one H100.", "single points in PBEsol, RPBE, optB86b-vdW, in our DFT code (129 atoms): 30 s on one H100."]}